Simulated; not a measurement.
{"formula": "Sc2HfC2", "space_group": "R-3m", "property": "Bader charges", "method": {"name": "r²SCAN, with Bader's analysis of the density", "program": "our DFT code", "known_error": "In our tests on over 100 crystals, our DFT code's and VASP's mean charges of an element differed by 0.01 e in the median, and by about 0.3 e at most, in perchlorates, where our DFT code's match a calculation with all the electrons."}, "notes": ["A Bader charge is not an oxidation state: in a salt it's usually smaller, and in an alloy it also counts how the atoms share the space.", "Our own script averages the atoms' charges, and gives any maximum of the density on a bond between two like atoms of a non-metal or metalloid to those atoms.", "Electrons between the atoms, as in an electride, count as an atom's unless the density has a maximum there.", "The values leave out spin–orbit coupling."], "values": {"mean_charges_e": {"Sc": 1.23, "Hf": 2.04, "C": -2.24}, "mean_basin_volumes_Å3": {"Sc": 17.2, "Hf": 11.4, "C": 16.8}}, "structure": {"cell": {"a": 3.305, "c": 25.206}, "sites": [["Sc", "6c", 0, 0, 0.2324], ["Hf", "3a", 0, 0, 0], ["C", "6c", 0, 0, 0.3877]], "relaxed_in": "r²SCAN", "starting_structure": "a guess, made by putting other elements into another crystal's structure, and relaxing or resizing it with learned potentials"}, "ground_state": {"method": "r²SCAN", "program": "our DFT code", "energy_above_hull_meV_per_atom": 7, "magnetic_order": "none"}, "run_times": {"this_property": ["Our DFT code, r²SCAN single point with Bader charges (5 atoms, 1,250 k-points): 16 s on 4 vCPUs (AMD EPYC)."]}}